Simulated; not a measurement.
{"title": "Ordered monolayers of R–COOH (R = undec-10-enyl) on bare rutile SnO₂(110)", "method": "Plane-wave PAW DFT in VASP 6.6.1, at 0 K with no vibrations. rev-vdW-DF2 relaxed the structures, and r²SCAN+rVV10, optB88-vdW and BEEF-vdW are single points on those. The three vdW-DFs use VASP's recommended PAW datasets at 500 eV, and r²SCAN+rVV10 harder ones at 600 eV. The single points have real-space projectors, a dipole correction and on a metal a finer mesh of k-points than the relaxations. Smearing is Gaussian, of 0.15 eV on a metal and otherwise 0.03, and energies are extrapolated to none. At each density, rigid molecules with extended chains were packed from random starts, the learned potential PET-MAD-S with D3 relaxed and varied the best of those, and DFT relaxed the lowest few. The free molecule is the lowest of up to four conformers, with its chain extended. A second search on the potential began from the lowest arrangements of the heads and their protons that it had found with ethyl tails.", "known_errors": "This kind of calculation missed our marks against measured monolayers, each of which was compared at its measured density, or else at the one with the lowest energy per molecule. For 33 layers the change of work function was off by 0.5 to 0.6 eV (69 to 87%, by the functional), mostly too negative, which is about as poor as guessing one value. Only 8 of those were measured from a clean face, and there rev-vdW-DF2 was off by 0.4 eV (56%). The tilts of 22 were off by 23° (109%), mostly too large. The thicknesses of 13 were off by 18%, and the densities of 18 by 19%, both mostly too small. The energies are unchecked. A second, harder search of 55 random layers found a packing over 0.1 eV lower for 3 of them, by up to 0.3 eV (16%). It moved their changes of work function, which depend strongly on the packing, by about 0.14 eV (12%) on average, and by up to 1.6 eV. Finer k-points moved 16 layers' energies by at most 0.02 eV (0.3% on average). The layer is a perfect crystal with at most three molecules in its cell, on a flat face. So small a cell can space the heads unevenly, which overstates a layer's crowding. A real layer has disordered chains, domains and pinholes, and may rebuild the face, as thiolates do on Cu, Ag and Au by binding adatoms. The search started from the stated form of the head, with acidic protons free to move, so another form may be lower. No barrier to forming the layer, or to its falling apart, was calculated. The energies leave out the entropy that a gas loses on binding, and any solvent, so they don't by themselves say which density forms. ", "face": {"name": "bare rutile SnO₂(110)", "made": "The slab was cut from the bulk crystal, with 4 trilayers, of which the lowest 2 are held. Its back is bare and relaxed. It keeps the lattice constants of r²SCAN+rVV10, and was relaxed again in each layer's own cell.", "caveat": "Binding on this face changes with the number of layers. On the bare slab, split water is bound about 0.1 eV (6%) more weakly than with five or six."}, "molecule": {"formula": "C₁₂H₂₂O₂", "smiles": "OC(=O)CCCCCCCCCC=C", "R": "undec-10-enyl"}, "equation": "R–COOH → RCOO* + H*", "notation": "* marks what is on the face, and a negative energy is downhill from the clean face and the gas. The H* is on one of the face's anions. A tilt is from the face's normal, and the thickness runs from the clean face's highest atom to each molecule's highest, both other than H, and is averaged over the cell's molecules. The change of work function is that of the vacuum level over the face, against that under the slab. It leaves out band bending.", "layers": [{"molecules_per_nm²": 4.66, "area_per_molecule_Å²": 21.5, "molecules_in_the_cell": 2, "k_points": "3×3", "energy_of_the_equation_per_molecule_eV": {"rev-vdW-DF2": -2.59, "r²SCAN+rVV10": -2.86, "optB88-vdW": -3.06, "BEEF-vdW": -2.12}, "energy_per_area_in_rev-vdW-DF2_eV_per_nm²": -12.1, "change_of_work_function_eV": {"rev-vdW-DF2": -1.78, "r²SCAN+rVV10": -1.84, "optB88-vdW": -1.78, "BEEF-vdW": -1.72}, "tilt_of_each_tail_degrees": [38, 37], "thickness_Å": 13.0, "gauche_bonds_within_the_cell's_tails": 0, "each_molecule's_bonds_to_the_face_Å": ["none", "O–Sn 2.17, O–Sn 2.17"], "packings_relaxed_with_the_potential": 480, "DFT's_other_packings_above_it_eV_per_molecule": [0.05, 0.27], "notes_on_the_results": {"doubts": ["Not every molecule has a bond to the face, going by distances.", "Protons moved as it relaxed. In each cell the molecules have given 1 to the face, where by the equation they give 2. The values are of the relaxed structure."]}}, {"molecules_per_nm²": 3.11, "area_per_molecule_Å²": 32.2, "molecules_in_the_cell": 2, "k_points": "2×3", "energy_of_the_equation_per_molecule_eV": {"rev-vdW-DF2": -3.07, "r²SCAN+rVV10": -3.39, "optB88-vdW": -3.52, "BEEF-vdW": -2.74}, "energy_per_area_in_rev-vdW-DF2_eV_per_nm²": -9.6, "change_of_work_function_eV": {"rev-vdW-DF2": -1.67, "r²SCAN+rVV10": -1.71, "optB88-vdW": -1.67, "BEEF-vdW": -1.59}, "tilt_of_each_tail_degrees": [56, 55], "thickness_Å": 9.8, "gauche_bonds_within_the_cell's_tails": 0, "each_molecule's_bonds_to_the_face_Å": ["O–Sn 2.17, O–Sn 2.17", "O–Sn 2.16"], "packings_relaxed_with_the_potential": 480, "DFT's_other_packings_above_it_eV_per_molecule": [0.06, 0.12]}, {"molecules_per_nm²": 2.33, "area_per_molecule_Å²": 42.9, "molecules_in_the_cell": 1, "k_points": "3×3", "energy_of_the_equation_per_molecule_eV": {"rev-vdW-DF2": -3.26, "r²SCAN+rVV10": -3.69, "optB88-vdW": -3.7, "BEEF-vdW": -2.88}, "energy_per_area_in_rev-vdW-DF2_eV_per_nm²": -7.6, "change_of_work_function_eV": {"rev-vdW-DF2": -1.93, "r²SCAN+rVV10": -2.01, "optB88-vdW": -1.93, "BEEF-vdW": -1.87}, "tilt_of_each_tail_degrees": [67], "thickness_Å": 7.5, "gauche_bonds_within_the_cell's_tails": 0, "each_molecule's_bonds_to_the_face_Å": ["O–Sn 2.15, O–Sn 2.20"], "packings_relaxed_with_the_potential": 240, "DFT's_other_packings_above_it_eV_per_molecule": [0.0, 0.02]}], "between_the_densities": {"molecules_per_nm²_with_the_lowest_energy_per_molecule": {"rev-vdW-DF2": 2.33, "r²SCAN+rVV10": 2.33, "optB88-vdW": 2.33, "BEEF-vdW": 2.33}, "one_density_is_within_0.05_eV_of_the_lowest_in_every_method": true, "energy_of_each_added_molecule_eV": {"from 2.33 to 3.11 per nm²": {"rev-vdW-DF2": -2.5, "r²SCAN+rVV10": -2.5, "optB88-vdW": -3.0, "BEEF-vdW": -2.3}, "from 3.11 to 4.66 per nm²": {"rev-vdW-DF2": -1.6, "r²SCAN+rVV10": -1.8, "optB88-vdW": -2.2, "BEEF-vdW": -0.9}}, "note": "An added molecule's energy is a small difference between two layers, which magnifies their errors several times."}, "structure_of_one_layer": {"molecules_per_nm²": 3.11, "cell_Å": [[-9.087, 1.833, 0.0], [1.224, -7.332, 0.0], [0.0, 0.0, 48.0]], "atoms_Å": ["O -4.55 0.92 1.00 held", "Sn -2.62 -1.83 2.57 held", "Sn -2.01 -5.50 2.16 held", "O -2.03 0.10 2.29 held", "O -3.22 -3.77 2.29 held", "O -4.55 0.92 3.62 held", "O -2.62 -1.83 4.56 held", "Sn -4.55 0.92 5.63 held", "Sn -3.93 -2.75 5.90 held", "O -2.76 -4.42 5.74 held", "O -1.26 -6.58 5.75 held", "O -2.62 -1.83 7.17 held", "O -4.56 0.93 7.77", "Sn -2.63 -1.82 9.24", "Sn -2.02 -5.49 9.10", "O -2.06 0.16 9.15", "O -3.19 -3.81 9.19", "O -4.54 0.88 10.44", "O -0.04 0.03 11.33", "Sn -4.54 0.95 12.52", "Sn -3.91 -2.69 12.67", "O -2.81 -4.39 12.38", "O -1.25 -6.54 12.51", "O -2.61 -1.84 13.94", "O -0.70 -4.58 1.00 held", "Sn -0.00 -0.00 2.57 held", "Sn 0.61 -3.67 2.16 held", "O -7.27 -3.56 2.29 held", "O -0.60 -1.94 2.29 held", "O -0.70 -4.58 3.62 held", "O -0.00 0.00 4.56 held", "Sn -0.70 -4.58 5.63 held", "Sn -1.31 -0.92 5.90 held", "O -0.14 -2.59 5.74 held", "O -7.72 -2.91 5.75 held", "O -0.00 -0.00 7.17 held", "O -0.71 -4.56 7.77", "Sn -0.01 0.01 9.26", "Sn 0.61 -3.65 9.10", "O -7.30 -3.51 9.18", "O -0.57 -1.97 9.21", "O -0.68 -4.59 10.44", "O -5.30 -3.54 11.32", "Sn -0.75 -4.55 12.52", "Sn -1.37 -0.93 12.65", "O -0.15 -2.59 12.52", "O -7.78 -2.88 12.77", "O 0.04 -0.04 14.00", "O -7.17 -0.92 1.00 held", "Sn -5.24 -3.67 2.57 held", "Sn -5.86 -0.00 2.16 held", "O -4.65 -1.73 2.29 held", "O -5.84 -5.60 2.29 held", "O -7.17 -0.92 3.62 held", "O -5.24 -3.67 4.56 held", "Sn -7.17 -0.92 5.63 held", "Sn -6.56 -4.58 5.90 held", "O -6.61 1.08 5.74 held", "O -5.10 -1.08 5.75 held", "O -5.24 -3.67 7.17 held", "O -7.18 -0.90 7.78", "Sn -5.25 -3.65 9.26", "Sn -5.86 0.00 9.10", "O -4.69 -1.68 9.14", "O -5.82 -5.64 9.24", "O -7.15 -0.94 10.48", "O -2.68 -1.76 11.26", "Sn -7.19 -0.89 12.56", "Sn -6.56 -4.54 12.61", "O -6.60 1.12 12.57", "O -5.15 -1.01 12.75", "O -5.24 -3.68 13.98", "O -3.05 -6.01 14.64", "C -2.17 -5.26 15.20", "O -1.14 -4.71 14.65", "C -2.40 -4.91 16.65", "C -2.79 -3.42 16.76", "C -3.32 -3.05 18.15", "C -3.68 -1.57 18.25", "C -4.34 -1.21 19.58", "C -4.70 0.27 19.72", "C -5.37 0.62 21.05", "C -5.74 2.09 21.18", "C -6.46 2.42 22.50", "C -6.85 3.86 22.61", "C -6.53 4.68 23.62", "H -1.48 -5.12 17.22", "H -3.21 -5.56 17.03", "H -3.57 -3.19 16.02", "H -1.92 -2.80 16.49", "H -4.22 -3.66 18.37", "H -2.58 -3.32 18.93", "H -2.76 -0.96 18.12", "H -4.35 -1.30 17.41", "H -3.69 -1.51 20.42", "H -5.26 -1.81 19.70", "H -5.36 0.57 18.89", "H -3.78 0.89 19.61", "H -4.71 0.32 21.88", "H -6.29 0.00 21.16", "H -6.38 2.39 20.33", "H -4.82 2.71 21.10", "H -5.82 2.14 23.36", "H -7.37 1.79 22.57", "H -7.44 4.26 21.77", "H -5.94 4.33 24.47", "H -6.84 5.73 23.63", "O -7.50 -0.52 14.66", "C -7.14 -1.21 15.71", "O -6.38 -2.20 15.70", "C -7.73 -0.77 17.04", "C -8.19 0.68 17.14", "C -8.68 1.04 18.54", "C -9.09 2.51 18.67", "C -9.70 2.85 20.03", "C -10.03 4.33 20.18", "C -10.64 4.69 21.54", "C -10.96 6.18 21.68", "C -11.55 6.55 23.05", "C -11.87 8.01 23.16", "C -11.29 8.86 24.00", "H -6.98 -1.00 17.81", "H -8.58 -1.45 17.23", "H -9.02 0.86 16.43", "H -7.37 1.36 16.84", "H -9.54 0.39 18.80", "H -7.89 0.81 19.29", "H -8.20 3.15 18.48", "H -9.81 2.75 17.86", "H -9.01 2.54 20.84", "H -10.62 2.25 20.18", "H -10.72 4.64 19.37", "H -9.11 4.93 20.03", "H -9.95 4.38 22.34", "H -11.57 4.10 21.69", "H -11.66 6.49 20.88", "H -10.03 6.77 21.52", "H -10.85 6.25 23.85", "H -12.48 5.96 23.19", "H -12.63 8.39 22.46", "H -10.53 8.53 24.72", "H -11.55 9.92 24.02", "H -5.71 -3.04 14.64", "H 0.54 -0.76 14.48"]}, "run_times": ["rev-vdW-DF2 relaxation of a molecule in VASP, with the learned potential PET-MAD-S choosing the steps, 4 runs (36 atoms): 355 to 685 s each on 32 vCPUs (AMD EPYC, Intel Xeon).", "single points of a molecule in VASP, in rev-vdW-DF2, optB88-vdW, BEEF-vdW (36 atoms): 365 s on 32 vCPUs (AMD EPYC).", "single points of a molecule in VASP, in r²SCAN+rVV10 (36 atoms): 386 s on 32 vCPUs (AMD EPYC).", "search over packings with the learned potential PET-MAD-S and D3, 12 runs (70 to 144 atoms): 852 to 1,660 s each on 32 vCPUs (AMD EPYC, Intel Xeon).", "rev-vdW-DF2 relaxation in VASP, with the learned potential PET-MAD-S choosing the steps, 12 runs (72 to 144 atoms): 658 to 6,326 s each on 32 vCPUs (AMD EPYC, Intel Xeon).", "rev-vdW-DF2 relaxation in VASP, with the learned potential PET-MAD-S choosing the steps, 4 runs (48 atoms): 596 to 896 s each on 16 vCPUs (AMD EPYC, Intel Xeon).", "single points in VASP, in rev-vdW-DF2, optB88-vdW, BEEF-vdW, 4 runs (72 to 144 atoms): 980 to 2,270 s each on 32 vCPUs (AMD EPYC, Intel Xeon).", "single points in VASP, in r²SCAN+rVV10, 5 runs (48 to 144 atoms): 900 to 3,320 s each on 32 vCPUs (AMD EPYC, Intel Xeon).", "single points in VASP, in rev-vdW-DF2, with spin, 3 runs (84 to 144 atoms): 797 to 1,206 s each on 32 vCPUs (AMD EPYC, Intel Xeon).", "single points in VASP, in rev-vdW-DF2, optB88-vdW, BEEF-vdW (48 atoms): 1,268 s on 16 vCPUs (Intel Xeon).", "search over packings with the learned potential PET-MAD-S and D3, 6 runs (59 to 84 atoms): 271 to 505 s each on 16 vCPUs (AMD EPYC, Intel Xeon)."]}